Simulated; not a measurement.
{"series": "Adsorption of F2 on monoclinic HfO₂(001)", "what_changes": "how the surface is ended", "about": "These values are gathered from the members' own records, and the series may have further members that aren't given here. A pair of members is compared in the methods that have both. The methods disagree on it if two put it in opposite orders, each by more than any stated margin, and it's otherwise too close to tell if one is within that margin. Signs are counted likewise. A percentage is null where the mean size is within the margin. Agreement between methods doesn't show that they're right.", "quantities": [{"quantity": "adsorption energy, in eV", "methods_and_checks": ["Plane-wave PAW DFT, with one adsorbate in a periodic slab's cell. A learned potential proposed the poses, r²SCAN+rVV10 relaxed the best, and the other functionals took its lowest structure, which they relaxed again on metals and left as it was elsewhere, so another form may be lower in them. Each value is for the lowest structure found in which the adsorbate stays whole, counted from the clean slab and the free adsorbate, and is negative for binding. A member that reacted in every start, or in effect in its lowest structure, is missing. Reactions weren't searched for and no barrier was calculated, so a member with no remark on a lower product may be only metastable too. Members can also differ in their cell, as each one's coverage shows, and unlike surfaces in their slab's thickness and in how fully they're ended."], "members": [{"member": "fluorinated monoclinic HfO₂(001), with 7.6 bridging F per nm²", "note": "0.9 per nm²; F bonded to the surface's Hf at 2.55 Å; counted from a metastable form of the clean slab; the search also met a lower product of a reaction, at -3.50 eV in r²SCAN+rVV10; its class is unchecked against measurements", "r²SCAN+rVV10": -0.32, "rev-vdW-DF2": -0.19, "RPBE-D3": -0.04, "HSE06-D3": -0.12, "ωB97M-V": -0.25}, {"member": "hydroxylated monoclinic HfO₂(001), with 7.6 bridging OH per nm²", "note": "0.9 per nm²; no bond to the surface; the search also met a lower product of a reaction, at -4.22 eV in r²SCAN+rVV10; its class is unchecked against measurements", "r²SCAN+rVV10": -0.22, "rev-vdW-DF2": -0.24, "RPBE-D3": -0.2, "HSE06-D3": 0.0, "ωB97M-V": 0.02}], "agreement": {"margin": 0.05, "all methods": {"on_each_member's_sign": {"agree": 0, "disagree": 0, "too_close_to_tell": 2}, "on_each_pair's_order": {"agree": 0, "disagree": 1}}, "rev-vdW-DF2 against r²SCAN+rVV10": {"on_each_member's_sign": {"agree": 2, "disagree": 0}, "on_each_pair's_order": {"agree": 0, "disagree": 0, "too_close_to_tell": 1}, "mean_difference": 0.055, "mean_absolute_difference_as_percent_of_the_mean_size": 27.8, "mean_absolute_difference_in_changes_between_members_as_percent_of_their_mean_size": 150.0}, "RPBE-D3 against r²SCAN+rVV10": {"on_each_member's_sign": {"agree": 1, "disagree": 0, "too_close_to_tell": 1}, "on_each_pair's_order": {"agree": 0, "disagree": 1}, "mean_difference": 0.15, "mean_absolute_difference_as_percent_of_the_mean_size": 55.6, "mean_absolute_difference_in_changes_between_members_as_percent_of_their_mean_size": 260.0}, "HSE06-D3 against r²SCAN+rVV10": {"on_each_member's_sign": {"agree": 1, "disagree": 0, "too_close_to_tell": 1}, "on_each_pair's_order": {"agree": 1, "disagree": 0}, "mean_difference": 0.21, "mean_absolute_difference_as_percent_of_the_mean_size": 77.8, "mean_absolute_difference_in_changes_between_members_as_percent_of_their_mean_size": 20.0}, "ωB97M-V against r²SCAN+rVV10": {"on_each_member's_sign": {"agree": 1, "disagree": 0, "too_close_to_tell": 1}, "on_each_pair's_order": {"agree": 1, "disagree": 0}, "mean_difference": 0.155, "mean_absolute_difference_as_percent_of_the_mean_size": 57.4, "mean_absolute_difference_in_changes_between_members_as_percent_of_their_mean_size": 170.0}}}]}